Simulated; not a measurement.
{"material": "F-43m AlAs(110) on F-43m ZnSe(110)", "family": "junctions of semiconductors and insulators", "design": {"substrate": "ZnSe", "film": "AlAs", "fit": 1}, "method": "One abrupt interface between two stoichiometric slabs in vacuum, at 0 K, with the film strained to the substrate. Indices are on the axes of each space group's standard setting. Each crystal was relaxed beforehand in r²SCAN+rVV10 in VASP. The learned potential PET-MAD ranked its faces and endings, and with D3 chose the arrangement, and but for magnetic metals and some other magnets set the film's thinning and inner displacements and each slab's far face, which DFT holds as they are. r²SCAN+rVV10 in our DFT code (PAW, 480 eV, dipole correction) relaxed up to 6 Å on each side of the interface, and the same atoms of each slab alone, for up to three pairs of endings. The values are those of the pair with the highest work of separation less the cost of its two cuts, which is the potential's less what the bare slabs gain in DFT. Band edges are those of the unstrained bulk crystals in HSE06, plus any spin–orbit shift from r²SCAN in VASP, lined up by the atoms' potentials in each slab's middle, and followed to the interface along any field there.", "check_against_measurements": {"summary": "The valence offsets were compared with published measurements on 103 pairs, whatever face was measured, and the conduction offsets on 40, many of them derived from measured gaps. They were 0.91 and 0.93 eV off (root mean square). Half of the valence offsets were within 0.38 eV, but 19 missed by over 1 eV, and the worst by 3.9 eV. Sorted afterwards, those with a face that is said to be made neutral by a partly filled plane, or with a warning of a field, did no better than predicting no change, and those with a gap of over 6 eV were about 1.2 eV off. The work and the dipole are unchecked. About a fifth of the library was added after this comparison: most of its magnets, ordered alloys and semimetals, every crystal of over 24 atoms, and those with Pr, Nd or a noble gas.", "properties": {"valence offset": {"bar": "missed, with a mean error in a change of 0.92 eV, against a bar of 0.35 and 1.76 for predicting no change", "least_change_taken_as_resolved": "0.95 eV"}, "conduction offset": {"bar": "missed, with a mean error in a change of 0.70 eV, against a bar of 0.35 and 1.42 for predicting no change", "least_change_taken_as_resolved": "0.95 eV"}}}, "known_limit": "Our DFT code often warns that a k-mesh, which is shifted off Γ, lacks the crystal's symmetry. For 107 bulk crystals with that warning, the HSE06 gaps were within 0.1 eV of VASP's. Its effect on the slabs is untested.", "warnings": ["Nothing tests how far the two crystals would react in time, or whether this interface could be grown. Other faces, endings or oxygen contents can give very different values."], "substrate": {"formula": "ZnSe", "space_group": "F-43m", "lattice_lengths_A": [5.645, 5.645, 5.645], "face": "(110)", "cells_in_the_ending": 1, "outer_planes_before_relaxing": "ZnSe, ZnSe at 2.0 Å", "on_the_relaxed_bare_face": "each element's outermost atom lies at a depth of 0.0 Å for Se and 0.6 Å for Zn", "hse06_gap_eV": 2.34, "r2scan_rvv10_gap_without_spin_orbit_coupling_eV": 1.87, "spin_orbit_coupling_included": true, "bare_ionisation_energy_eV": 6.18, "bare_electron_affinity_eV": 3.84}, "film": {"formula": "AlAs", "space_group": "F-43m", "lattice_lengths_A": [5.667, 5.667, 5.667], "face": "(110)", "cells_in_the_ending": 1, "outer_planes_before_relaxing": "AlAs, AlAs at 2.0 Å", "on_the_relaxed_bare_face": "each element's outermost atom lies at a depth of 0.0 Å for As and 0.7 Å for Al", "note": "The lattice lengths are the unstrained crystal's, and the bare levels the strained film's.", "hse06_gap_eV": 1.98, "r2scan_rvv10_gap_without_spin_orbit_coupling_eV": 1.76, "spin_orbit_coupling_included": true, "bare_ionisation_energy_eV": 5.72, "bare_electron_affinity_eV": 3.74}, "fit": "1 cell of AlAs(110) on 1 of ZnSe(110), with [1-10] along [1-10], in 22.5 Å² and 38 atoms; the film is strained by −0.4% and −0.4% in the plane and +0.3% along its normal", "values": {"valence_offset_eV": 0.57, "conduction_offset_eV": 0.2, "work_of_separation_J_per_m2": 1.53, "shortest_distance_across_A": 2.4, "interface_dipole_eV": 0.11, "alignment": "staggered (type II), with the lower conduction edge in ZnSe and the higher valence edge in AlAs"}, "standard_errors": {}, "definitions": {"valence_offset_eV": "The film's valence edge less the substrate's.", "conduction_offset_eV": "The film's conduction edge less the substrate's.", "work_of_separation_J_per_m2": "The energy to part the interface into two relaxed slabs, with the film still strained.", "shortest_distance_across_A": "The shortest distance between an atom of the substrate and one of the film.", "interface_dipole_eV": "How far joining raises the film's levels against the substrate's, from where a common vacuum level puts them."}, "search": ["the learned potential PET-MAD, with D3's dispersion, relaxed 32 placings, and has a work of separation of 1.56 J/m² for this one", "ZnSe ends, before relaxing and in one cell of its face, in ZnSe, ZnSe at 2.0 Å", "AlAs ends, before relaxing and in one cell of its face, in AlAs, AlAs at 2.0 Å"], "other_endings": [], "bonding": "shortest distance across 2.40 Å (As–Zn, the film's atom first); contacts within 1.17 times their covalent radii and 0.7 Å of both atoms' shortest: As–Zn 4.4 per nm² at 2.40 Å, Al–Se 4.4 per nm² at 2.45 Å", "structure": {"cell_A": [[3.991, 0.0, 0.0], [0.0, 5.645, 0.0], [0.0, 0.0, 50.4]], "symbols": "Zn Se Zn Se Zn Se Zn Se Zn Se Zn Se Zn Se Zn Se Zn Se Zn Se Al As Al As Al As Al As Al As Al As Al As Al As Al As", "substrate_atoms": 20, "positions_from_the_learned_potential_A": [[1.99, 3.24, 7.66], [3.99, 4.36, 7.03], [0.0, 5.63, 9.09], [2.0, 1.41, 9.2], [2.0, 2.83, 11.19], [0.0, 4.25, 11.15], [0.0, 0.0, 13.16], [2.0, 1.41, 13.16], [2.0, 2.82, 15.16], [0.0, 4.23, 15.16], [0.0, 0.0, 17.15], [2.0, 1.41, 17.15], [2.0, 2.82, 19.15], [0.0, 4.23, 19.15], [3.99, 0.0, 21.13], [1.99, 1.41, 21.15], [1.99, 2.84, 23.12], [3.99, 4.24, 23.13], [3.98, 5.56, 25.19], [1.99, 1.38, 25.11], [1.98, 3.11, 42.68], [3.98, 4.26, 43.37], [3.98, 5.48, 41.25], [1.98, 1.26, 41.12], [1.98, 2.69, 39.12], [3.98, 4.12, 39.16], [3.97, 5.49, 37.13], [1.98, 1.27, 37.13], [1.98, 2.67, 35.12], [3.98, 4.09, 35.12], [3.97, 5.49, 33.11], [1.98, 1.27, 33.11], [1.98, 2.67, 31.11], [3.98, 4.09, 31.12], [3.98, 5.49, 29.11], [1.99, 1.26, 29.1], [1.99, 2.73, 27.15], [3.98, 4.11, 27.11]], "relaxed_positions_A": [[1.99, 3.24, 7.66], [3.99, 4.36, 7.03], [0.0, 5.63, 9.09], [2.0, 1.41, 9.2], [2.0, 2.83, 11.19], [0.0, 4.25, 11.15], [0.0, 0.0, 13.16], [2.0, 1.41, 13.16], [2.0, 2.82, 15.16], [0.0, 4.23, 15.16], [0.0, 0.0, 17.15], [2.0, 1.41, 17.15], [2.0, 2.82, 19.15], [0.0, 4.23, 19.15], [3.99, 0.0, 21.13], [1.99, 1.41, 21.15], [1.99, 2.84, 23.12], [3.99, 4.24, 23.13], [3.98, 5.56, 25.19], [1.99, 1.38, 25.11], [1.98, 3.11, 42.68], [3.98, 4.26, 43.37], [3.98, 5.48, 41.25], [1.98, 1.26, 41.12], [1.98, 2.69, 39.12], [3.98, 4.12, 39.16], [3.97, 5.49, 37.13], [1.98, 1.27, 37.13], [1.98, 2.67, 35.12], [3.98, 4.09, 35.12], [3.97, 5.49, 33.11], [1.98, 1.27, 33.11], [1.98, 2.67, 31.11], [3.98, 4.09, 31.12], [3.98, 5.49, 29.11], [1.99, 1.26, 29.1], [1.99, 2.73, 27.15], [3.98, 4.11, 27.11]], "largest_force_eV_per_A": 0.055}, "run_times": ["structure search with the learned potential PET-MAD and D3 (38 atoms): 77 s on 16 vCPUs (Intel Xeon).", "r²SCAN+rVV10 potentials and edges of a bulk crystal in our DFT code, 2 runs (2 atoms): 4 to 5 s each on 16 vCPUs (AMD EPYC, Intel Xeon).", "HSE06 band edges of a bulk crystal in our DFT code, 2 runs (2 atoms): 6 s each on 16 vCPUs (AMD EPYC).", "r²SCAN+rVV10 relaxation of a slab in our DFT code, 3 runs (18 to 38 atoms): 17 to 44 s each on 16 vCPUs (AMD EPYC, Intel Xeon).", "r²SCAN+rVV10 single point of a slab in our DFT code, 3 runs (18 to 38 atoms): 9 to 35 s each on 16 vCPUs (AMD EPYC)."]}